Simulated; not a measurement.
{"series": "Pairs of P on a site of Si with a defect on a site of N in β-Si3N4, at the charge 0", "what_changes": "the partner", "about": "These values are gathered from the members' own records, and the series may have further members that aren't given here. A pair of members is compared in the methods that have both. The methods disagree on it if two put it in opposite orders, each by more than any stated margin, and it's otherwise too close to tell if one is within that margin. Signs are counted likewise. A percentage is null where the mean size is within the margin. Agreement between methods doesn't show that they're right.", "quantities": [{"quantity": "the relaxation volume, in Å³", "methods_and_checks": ["Plane-wave PAW DFT, from supercells' stresses, with each method on its own lattice. Against measurements, and as a share of their mean size, HSE06 missed the volumes of 12 dopants in Si, Ge, GaAs and diamond by 20% on average, the pressure shifts of 16 levels in Si, Ge, GaAs and InP by 19%, and the traceless dipoles of 6 defects in Si and diamond by 26%, with every clear sign right. Most of those levels' shifts are largely the band's own. No other host was checked, and so no oxide or nitride."], "members": [{"member": "C on a site of N", "HSE06": 0.0, "DD-r²SCAN": 0.0, "r²SCAN": 0.1}, {"member": "O on a site of N", "HSE06": 0.1, "DD-r²SCAN": 0.0, "r²SCAN": 0.2}, {"member": "a vacancy of N", "HSE06": -3.8, "DD-r²SCAN": -3.7, "r²SCAN": -3.5}], "agreement": {"margin": 0.7, "all methods": {"on_each_member's_sign": {"agree": 1, "disagree": 0, "too_close_to_tell": 2}, "on_each_pair's_order": {"agree": 2, "disagree": 0, "too_close_to_tell": 1}}, "DD-r²SCAN against HSE06": {"on_each_member's_sign": {"agree": 1, "disagree": 0, "too_close_to_tell": 2}, "on_each_pair's_order": {"agree": 2, "disagree": 0, "too_close_to_tell": 1}, "mean_difference": 0.0, "mean_absolute_difference_as_percent_of_the_mean_size": 5.1, "mean_absolute_difference_in_changes_between_members_as_percent_of_their_mean_size": 5.1}, "r²SCAN against HSE06": {"on_each_member's_sign": {"agree": 1, "disagree": 0, "too_close_to_tell": 2}, "on_each_pair's_order": {"agree": 2, "disagree": 0, "too_close_to_tell": 1}, "mean_difference": 0.167, "mean_absolute_difference_as_percent_of_the_mean_size": 12.8, "mean_absolute_difference_in_changes_between_members_as_percent_of_their_mean_size": 5.1}}}]}